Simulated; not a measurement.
{"series": "Al clusters on α-cristobalite SiO₂(101) with 2.4 OSiMe₃ and 2.4 OH per nm²", "what_changes": "the number of atoms", "about": "These values are gathered from the members' own records, and the series may have further members that aren't given here. A pair of members is compared in the methods that have both. The methods disagree on it if two put it in opposite orders, each by more than any stated margin, and it's otherwise too close to tell if one is within that margin. Signs are counted likewise. A percentage is null where the mean size is within the margin. Agreement between methods doesn't show that they're right.", "quantities": [{"quantity": "heaped less flat, for the whole cluster (positive if flat is lower), in eV", "methods_and_checks": ["Slab DFT in our DFT code, on the lowest flat and heaped clusters that a search with learned potentials and DFT found. Each semilocal method relaxed those, and any hybrid's or VASP's values are single points. A positive binding is a gain. One that breaks or much stretches a bond of the slab counts as reacted, and is used only where no other was found, or where most clusters react. A cluster is heaped if an atom sits on top of others, or stands over 1.2 Å above one and clearly further from the slab, so an upright one counts. Any other is called flat, and can be tilted, puckered or even three-dimensional. Either may be a saddle. This method missed our own marks against measurements. In r²SCAN+rVV10, dimers' binding on metals had a median error of 47% (0.09 eV; always guessing the measured median gives 34%), too strong in 6 of 14, with the right sign in 10 of 11 changes over 0.1 eV. Lone atoms' binding, nearly all on metals, had a median error of 26% (0.53 eV; always guessing the measured median gives 15%), too strong in 21 of 26, with the right sign in 48 of 62 changes over 0.1 eV. Whether the flat cluster of six is the lower gave the observed wetting in 50 of 59 pairs, and wrongly said 'wets' in 9 and 'does not wet' in 0, while guessing that metals alone are wetted gets 50. No nitride, silica or passivated face was among these. The search can miss a form's lowest cluster, and the slab, its mesh or a sheet's cell can be too small. A search of twice the effort from another seed, on 25 random pairs whose surface mostly stays intact, ended over 0.1 eV lower for 8 of 129 structures and as much higher for 1 (by at most 1.2 eV, or 11% of that one's binding against free atoms). It found 6 forms that the first hadn't, and missed 3. With a denser mesh (and a metal one layer thicker) or a wider sheet, the binding per atom of 12 clusters of four against free atoms moved by at most 0.09 eV (2%). Heaped less flat moved by at most 0.11 eV (10% of its mean size), but for one case whose new search missed the lowest heap, by 2.0 eV."], "members": [{"member": "2 atoms", "note": "Its flat form's atoms differ in height by 1.3 Å, so that form isn't a level layer. Its own record lists doubts.", "r²SCAN+rVV10": -0.2, "PBEsol": -0.2, "rev-vdW-DF2": -0.14, "HSE06+D3(BJ)": -0.07}, {"member": "3 atoms", "note": "Its flat form's atoms differ in height by 1.6 Å, so that form isn't a level layer. Its heaped form reaches 2.5 Å deeper than the flat one, into the surface or a hollow of it, and so isn't a mound on top. A reacted structure lies 2.3 eV lower in r²SCAN+rVV10. Its own record lists doubts.", "r²SCAN+rVV10": -0.36, "PBEsol": -0.18, "rev-vdW-DF2": -0.28}, {"member": "4 atoms", "note": "Its flat form's atoms differ in height by 1.5 Å, so that form isn't a level layer. Its heaped form reaches 3.4 Å deeper than the flat one, into the surface or a hollow of it, and so isn't a mound on top. A reacted structure lies 1.8 eV lower in r²SCAN+rVV10. Its own record lists doubts.", "r²SCAN+rVV10": -0.62, "PBEsol": -0.49, "rev-vdW-DF2": -0.54, "HSE06+D3(BJ)": -0.74}, {"member": "5 atoms", "note": "Its flat form's atoms differ in height by 1.0 Å, so that form isn't a level layer. Its heaped form reaches 3.7 Å deeper than the flat one, into the surface or a hollow of it, and so isn't a mound on top. A reacted structure lies 1.3 eV lower in r²SCAN+rVV10. Its own record lists doubts.", "r²SCAN+rVV10": -0.44, "PBEsol": -0.29, "rev-vdW-DF2": -0.35}, {"member": "6 atoms", "note": "Its flat form's atoms differ in height by 1.0 Å, so that form isn't a level layer. Its heaped form reaches 3.6 Å deeper than the flat one, into the surface or a hollow of it, and so isn't a mound on top. A reacted structure lies 3.7 eV lower in r²SCAN+rVV10. Its own record lists doubts.", "r²SCAN+rVV10": -1.07, "PBEsol": -0.96, "rev-vdW-DF2": -0.75, "HSE06+D3(BJ)": -1.05}], "agreement": {"margin": 0.05, "all methods": {"on_each_member's_sign": {"agree": 5, "disagree": 0}, "on_each_pair's_order": {"agree": 9, "disagree": 0, "too_close_to_tell": 1}}, "PBEsol against r²SCAN+rVV10": {"on_each_member's_sign": {"agree": 5, "disagree": 0}, "on_each_pair's_order": {"agree": 9, "disagree": 0, "too_close_to_tell": 1}, "mean_difference": 0.114, "mean_absolute_difference_as_percent_of_the_mean_size": 21.2, "mean_absolute_difference_in_changes_between_members_as_percent_of_their_mean_size": 20.0}, "rev-vdW-DF2 against r²SCAN+rVV10": {"on_each_member's_sign": {"agree": 5, "disagree": 0}, "on_each_pair's_order": {"agree": 10, "disagree": 0}, "mean_difference": 0.126, "mean_absolute_difference_as_percent_of_the_mean_size": 23.4, "mean_absolute_difference_in_changes_between_members_as_percent_of_their_mean_size": 26.5}, "HSE06+D3(BJ) against r²SCAN+rVV10": {"on_each_member's_sign": {"agree": 3, "disagree": 0}, "on_each_pair's_order": {"agree": 3, "disagree": 0}, "mean_difference": 0.01, "mean_absolute_difference_as_percent_of_the_mean_size": 14.3, "mean_absolute_difference_in_changes_between_members_as_percent_of_their_mean_size": 28.7}}}, {"quantity": "binding of the last atom, against a lone adatom, in eV", "methods_and_checks": ["Slab DFT in our DFT code, on the lowest flat and heaped clusters that a search with learned potentials and DFT found. Each semilocal method relaxed those, and any hybrid's or VASP's values are single points. A positive binding is a gain. One that breaks or much stretches a bond of the slab counts as reacted, and is used only where no other was found, or where most clusters react. A cluster is heaped if an atom sits on top of others, or stands over 1.2 Å above one and clearly further from the slab, so an upright one counts. Any other is called flat, and can be tilted, puckered or even three-dimensional. Either may be a saddle. This method missed our own marks against measurements. In r²SCAN+rVV10, dimers' binding on metals had a median error of 47% (0.09 eV; always guessing the measured median gives 34%), too strong in 6 of 14, with the right sign in 10 of 11 changes over 0.1 eV. Lone atoms' binding, nearly all on metals, had a median error of 26% (0.53 eV; always guessing the measured median gives 15%), too strong in 21 of 26, with the right sign in 48 of 62 changes over 0.1 eV. Whether the flat cluster of six is the lower gave the observed wetting in 50 of 59 pairs, and wrongly said 'wets' in 9 and 'does not wet' in 0, while guessing that metals alone are wetted gets 50. No nitride, silica or passivated face was among these. The search can miss a form's lowest cluster, and the slab, its mesh or a sheet's cell can be too small. A search of twice the effort from another seed, on 25 random pairs whose surface mostly stays intact, ended over 0.1 eV lower for 8 of 129 structures and as much higher for 1 (by at most 1.2 eV, or 11% of that one's binding against free atoms). It found 6 forms that the first hadn't, and missed 3. With a denser mesh (and a metal one layer thicker) or a wider sheet, the binding per atom of 12 clusters of four against free atoms moved by at most 0.09 eV (2%). Heaped less flat moved by at most 0.11 eV (10% of its mean size), but for one case whose new search missed the lowest heap, by 2.0 eV."], "members": [{"member": "2 atoms", "note": "In r²SCAN+rVV10 the lone adatom has sunk into the surface, while 1 of the 2 atoms of the cluster that the energies use lies over 1.5 Å higher. So its bindings against lone adatoms include the cost of bringing those up, and don't say how atoms bind when they meet on top of the surface. Its flat form's atoms differ in height by 1.3 Å, so that form isn't a level layer. Its own record lists doubts.", "r²SCAN+rVV10": 0.66, "PBEsol": 0.77, "rev-vdW-DF2": 0.57, "HSE06+D3(BJ)": 0.52}, {"member": "3 atoms", "note": "In r²SCAN+rVV10 the lone adatom has sunk into the surface, while 2 of the 3 atoms of the cluster that the energies use lie over 1.5 Å higher. So its bindings against lone adatoms include the cost of bringing those up, and don't say how atoms bind when they meet on top of the surface. Its flat form's atoms differ in height by 1.6 Å, so that form isn't a level layer. Its heaped form reaches 2.5 Å deeper than the flat one, into the surface or a hollow of it, and so isn't a mound on top. A reacted structure lies 2.3 eV lower in r²SCAN+rVV10. Its own record lists doubts.", "r²SCAN+rVV10": 1.75, "PBEsol": 1.77, "rev-vdW-DF2": 1.48}, {"member": "4 atoms", "note": "In r²SCAN+rVV10 the lone adatom has sunk into the surface, while 2 of the 4 atoms of the cluster that the energies use lie over 1.5 Å higher. So its bindings against lone adatoms include the cost of bringing those up, and don't say how atoms bind when they meet on top of the surface. Its flat form's atoms differ in height by 1.5 Å, so that form isn't a level layer. Its heaped form reaches 3.4 Å deeper than the flat one, into the surface or a hollow of it, and so isn't a mound on top. A reacted structure lies 1.8 eV lower in r²SCAN+rVV10. Its own record lists doubts.", "r²SCAN+rVV10": 1.82, "PBEsol": 2.0, "rev-vdW-DF2": 1.64}, {"member": "5 atoms", "note": "In r²SCAN+rVV10 the lone adatom has sunk into the surface, while 3 of the 5 atoms of the cluster that the energies use lie over 1.5 Å higher. So its bindings against lone adatoms include the cost of bringing those up, and don't say how atoms bind when they meet on top of the surface. Its flat form's atoms differ in height by 1.0 Å, so that form isn't a level layer. Its heaped form reaches 3.7 Å deeper than the flat one, into the surface or a hollow of it, and so isn't a mound on top. A reacted structure lies 1.3 eV lower in r²SCAN+rVV10. Its own record lists doubts.", "r²SCAN+rVV10": 1.8, "PBEsol": 1.87, "rev-vdW-DF2": 1.62}, {"member": "6 atoms", "note": "In r²SCAN+rVV10 the lone adatom has sunk into the surface, while 4 of the 6 atoms of the cluster that the energies use lie over 1.5 Å higher. So its bindings against lone adatoms include the cost of bringing those up, and don't say how atoms bind when they meet on top of the surface. Its flat form's atoms differ in height by 1.0 Å, so that form isn't a level layer. Its heaped form reaches 3.6 Å deeper than the flat one, into the surface or a hollow of it, and so isn't a mound on top. A reacted structure lies 3.7 eV lower in r²SCAN+rVV10. Its own record lists doubts.", "r²SCAN+rVV10": 2.12, "PBEsol": 2.43, "rev-vdW-DF2": 1.83}], "agreement": {"margin": 0.05, "all methods": {"on_each_member's_sign": {"agree": 5, "disagree": 0}, "on_each_pair's_order": {"agree": 8, "disagree": 0, "too_close_to_tell": 2}}, "PBEsol against r²SCAN+rVV10": {"on_each_member's_sign": {"agree": 5, "disagree": 0}, "on_each_pair's_order": {"agree": 8, "disagree": 0, "too_close_to_tell": 2}, "mean_difference": 0.138, "mean_absolute_difference_as_percent_of_the_mean_size": 8.5, "mean_absolute_difference_in_changes_between_members_as_percent_of_their_mean_size": 23.1}, "rev-vdW-DF2 against r²SCAN+rVV10": {"on_each_member's_sign": {"agree": 5, "disagree": 0}, "on_each_pair's_order": {"agree": 8, "disagree": 0, "too_close_to_tell": 2}, "mean_difference": -0.202, "mean_absolute_difference_as_percent_of_the_mean_size": 12.4, "mean_absolute_difference_in_changes_between_members_as_percent_of_their_mean_size": 16.4}}}, {"quantity": "energy per atom over the bulk metal, in eV", "methods_and_checks": ["Slab DFT in our DFT code, on the lowest flat and heaped clusters that a search with learned potentials and DFT found. Each semilocal method relaxed those, and any hybrid's or VASP's values are single points. A positive binding is a gain. One that breaks or much stretches a bond of the slab counts as reacted, and is used only where no other was found, or where most clusters react. A cluster is heaped if an atom sits on top of others, or stands over 1.2 Å above one and clearly further from the slab, so an upright one counts. Any other is called flat, and can be tilted, puckered or even three-dimensional. Either may be a saddle. This method missed our own marks against measurements. In r²SCAN+rVV10, dimers' binding on metals had a median error of 47% (0.09 eV; always guessing the measured median gives 34%), too strong in 6 of 14, with the right sign in 10 of 11 changes over 0.1 eV. Lone atoms' binding, nearly all on metals, had a median error of 26% (0.53 eV; always guessing the measured median gives 15%), too strong in 21 of 26, with the right sign in 48 of 62 changes over 0.1 eV. Whether the flat cluster of six is the lower gave the observed wetting in 50 of 59 pairs, and wrongly said 'wets' in 9 and 'does not wet' in 0, while guessing that metals alone are wetted gets 50. No nitride, silica or passivated face was among these. The search can miss a form's lowest cluster, and the slab, its mesh or a sheet's cell can be too small. A search of twice the effort from another seed, on 25 random pairs whose surface mostly stays intact, ended over 0.1 eV lower for 8 of 129 structures and as much higher for 1 (by at most 1.2 eV, or 11% of that one's binding against free atoms). It found 6 forms that the first hadn't, and missed 3. With a denser mesh (and a metal one layer thicker) or a wider sheet, the binding per atom of 12 clusters of four against free atoms moved by at most 0.09 eV (2%). Heaped less flat moved by at most 0.11 eV (10% of its mean size), but for one case whose new search missed the lowest heap, by 2.0 eV."], "members": [{"member": "2 atoms", "note": "Its flat form's atoms differ in height by 1.3 Å, so that form isn't a level layer. Its own record lists doubts.", "r²SCAN+rVV10": 2.59, "PBEsol": 2.66, "rev-vdW-DF2": 2.28}, {"member": "3 atoms", "note": "Its flat form's atoms differ in height by 1.6 Å, so that form isn't a level layer. Its heaped form reaches 2.5 Å deeper than the flat one, into the surface or a hollow of it, and so isn't a mound on top. A reacted structure lies 2.3 eV lower in r²SCAN+rVV10. Its own record lists doubts.", "r²SCAN+rVV10": 2.12, "PBEsol": 2.2, "rev-vdW-DF2": 1.88}, {"member": "4 atoms", "note": "Its flat form's atoms differ in height by 1.5 Å, so that form isn't a level layer. Its heaped form reaches 3.4 Å deeper than the flat one, into the surface or a hollow of it, and so isn't a mound on top. A reacted structure lies 1.8 eV lower in r²SCAN+rVV10. Its own record lists doubts.", "r²SCAN+rVV10": 1.87, "PBEsol": 1.91, "rev-vdW-DF2": 1.64}, {"member": "5 atoms", "note": "Its flat form's atoms differ in height by 1.0 Å, so that form isn't a level layer. Its heaped form reaches 3.7 Å deeper than the flat one, into the surface or a hollow of it, and so isn't a mound on top. A reacted structure lies 1.3 eV lower in r²SCAN+rVV10. Its own record lists doubts.", "r²SCAN+rVV10": 1.72, "PBEsol": 1.76, "rev-vdW-DF2": 1.5}, {"member": "6 atoms", "note": "Its flat form's atoms differ in height by 1.0 Å, so that form isn't a level layer. Its heaped form reaches 3.6 Å deeper than the flat one, into the surface or a hollow of it, and so isn't a mound on top. A reacted structure lies 3.7 eV lower in r²SCAN+rVV10. Its own record lists doubts.", "r²SCAN+rVV10": 1.57, "PBEsol": 1.57, "rev-vdW-DF2": 1.37}], "agreement": {"margin": 0.04, "all methods": {"on_each_member's_sign": {"agree": 5, "disagree": 0}, "on_each_pair's_order": {"agree": 10, "disagree": 0}}, "PBEsol against r²SCAN+rVV10": {"on_each_member's_sign": {"agree": 5, "disagree": 0}, "on_each_pair's_order": {"agree": 10, "disagree": 0}, "mean_difference": 0.046, "mean_absolute_difference_as_percent_of_the_mean_size": 2.3, "mean_absolute_difference_in_changes_between_members_as_percent_of_their_mean_size": 7.8}, "rev-vdW-DF2 against r²SCAN+rVV10": {"on_each_member's_sign": {"agree": 5, "disagree": 0}, "on_each_pair's_order": {"agree": 10, "disagree": 0}, "mean_difference": -0.24, "mean_absolute_difference_as_percent_of_the_mean_size": 12.2, "mean_absolute_difference_in_changes_between_members_as_percent_of_their_mean_size": 9.8}}}]}